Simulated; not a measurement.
{"material": "I-42d ZnSnSb₂(110) on P2₁/c As₂Se₃(010)", "family": "junctions of semiconductors and insulators", "design": {"substrate": "As2Se3", "film": "ZnSnSb2", "fit": 1}, "method": "One abrupt interface between two stoichiometric slabs in vacuum, at 0 K, with the film strained to the substrate. Indices are on the axes of each space group's standard setting. Each crystal was relaxed beforehand in r²SCAN+rVV10 in VASP. The learned potential PET-MAD ranked its faces and endings, and with D3 chose the arrangement, and but for magnetic metals and some other magnets set the film's thinning and inner displacements and each slab's far face, which DFT holds as they are. r²SCAN+rVV10 in our DFT code (PAW, 480 eV, dipole correction) relaxed up to 6 Å on each side of the interface, and the same atoms of each slab alone, for up to three pairs of endings. The values are those of the pair with the highest work of separation less the cost of its two cuts, which is the potential's less what the bare slabs gain in DFT. Band edges are those of the unstrained bulk crystals in HSE06, plus any spin–orbit shift from r²SCAN in VASP, lined up by the atoms' potentials in each slab's middle, and followed to the interface along any field there.", "check_against_measurements": {"summary": "The valence offsets were compared with published measurements on 103 pairs, whatever face was measured, and the conduction offsets on 40, many of them derived from measured gaps. They were 0.91 and 0.93 eV off (root mean square). Half of the valence offsets were within 0.38 eV, but 19 missed by over 1 eV, and the worst by 3.9 eV. Sorted afterwards, those with a face that is said to be made neutral by a partly filled plane, or with a warning of a field, did no better than predicting no change, and those with a gap of over 6 eV were about 1.2 eV off. The work and the dipole are unchecked. About a fifth of the library was added after this comparison: most of its magnets, ordered alloys and semimetals, every crystal of over 24 atoms, and those with Pr, Nd or a noble gas.", "properties": {"valence offset": {"bar": "missed, with a mean error in a change of 0.92 eV, against a bar of 0.35 and 1.76 for predicting no change", "least_change_taken_as_resolved": "0.95 eV"}, "conduction offset": {"bar": "missed, with a mean error in a change of 0.70 eV, against a bar of 0.35 and 1.42 for predicting no change", "least_change_taken_as_resolved": "0.95 eV"}}}, "known_limit": "Our DFT code often warns that a k-mesh, which is shifted off Γ, lacks the crystal's symmetry. For 107 bulk crystals with that warning, the HSE06 gaps were within 0.1 eV of VASP's. Its effect on the slabs is untested.", "warnings": ["Nothing tests how far the two crystals would react in time, or whether this interface could be grown. Other faces, endings or oxygen contents can give very different values."], "caution": "Some of these results are doubtful; see the notes after them.", "substrate": {"formula": "As2Se3", "space_group": "P2_1/c", "lattice_lengths_A": [4.306, 9.982, 12.828], "face": "(010)", "cells_in_the_ending": 1, "outer_planes_before_relaxing": "Se₂, As₂Se at 1.0 Å, As₂Se at 2.2 Å, Se₂ at 3.0 Å", "on_the_relaxed_bare_face": "each element's outermost atom lies at a depth of 0.0 Å for Se and 0.8 Å for As", "hse06_gap_eV": 1.96, "r2scan_rvv10_gap_without_spin_orbit_coupling_eV": 1.47, "spin_orbit_coupling_included": true, "bare_ionisation_energy_eV": 5.66, "bare_electron_affinity_eV": 3.69}, "film": {"formula": "ZnSnSb2", "space_group": "I-42d", "lattice_lengths_A": [6.287, 6.287, 12.616], "face": "(110)", "cells_in_the_ending": 1, "outer_planes_before_relaxing": "ZnSnSb₂, ZnSnSb₂ at 2.3 Å", "on_the_relaxed_bare_face": "each element's outermost atom lies at a depth of 0.0 Å for Sb, 0.9 Å for Sn and 0.9 Å for Zn", "note": "The lattice lengths are the unstrained crystal's, and the bare levels the strained film's.", "hse06_gap_eV": 0.36, "r2scan_rvv10_gap_without_spin_orbit_coupling_eV": 0.23, "spin_orbit_coupling_included": true, "bare_ionisation_energy_eV": 4.52, "bare_electron_affinity_eV": 4.16}, "fit": "2 cells of ZnSnSb₂(110) on 2 of As₂Se₃(010), with [1-10] along [100], in 104.4 Å² and 180 atoms; the film is strained by −2.9% and −4.1% in the plane and +2.8% along its normal", "values": {"valence_offset_eV": 1.13, "conduction_offset_eV": -0.47, "work_of_separation_J_per_m2": 0.38, "shortest_distance_across_A": 2.82, "interface_dipole_eV": -0.01, "alignment": "straddling (type I), with the lower conduction edge in ZnSnSb₂ and the higher valence edge in ZnSnSb₂"}, "standard_errors": {}, "definitions": {"valence_offset_eV": "The film's valence edge less the substrate's.", "conduction_offset_eV": "The film's conduction edge less the substrate's.", "work_of_separation_J_per_m2": "The energy to part the interface into two relaxed slabs, with the film still strained.", "shortest_distance_across_A": "The shortest distance between an atom of the substrate and one of the film.", "interface_dipole_eV": "How far joining raises the film's levels against the substrate's, from where a common vacuum level puts them."}, "search": ["the learned potential PET-MAD, with D3's dispersion, relaxed 32 placings, and has a work of separation of 0.41 J/m² for this one", "As₂Se₃ ends, before relaxing and in one cell of its face, in Se₂, As₂Se at 1.0 Å, As₂Se at 2.2 Å, Se₂ at 3.0 Å", "ZnSnSb₂ ends, before relaxing and in one cell of its face, in ZnSnSb₂, ZnSnSb₂ at 2.3 Å"], "other_endings": [], "bonding": "shortest distance across 2.82 Å (Zn–Se, the film's atom first); contacts within 1.17 times their covalent radii and 0.7 Å of both atoms' shortest: Zn–Se 1.0 per nm² at 2.82 Å, Sn–Se 1.9 per nm² at 2.82–2.83 Å", "structure": {"cell_A": [[8.613, 0.0, 0.0], [-0.109, 12.122, 0.0], [0.0, 0.0, 60.48]], "symbols": "Se Se As As Se Se As As Se Se Se Se As As Se Se As As Se Se Se Se As As Se Se As As Se Se Se Se As As Se Se As As Se Se Se Se As As Se Se As As Se Se Se Se As As Se Se As As Se Se Se Se As As Se Se As As Se Se Se Se As As Se Se As As Se Se Se Se As As Se Se As As Se Se Se Se As As Se Se As As Se Se Sb Zn Sn Sb Sb Zn Sn Sb Sb Zn Sn Sb Sb Zn Sn Sb Sb Zn Sn Sb Sb Zn Sn Sb Sb Zn Sn Sb Sb Zn Sn Sb Sb Zn Sn Sb Sb Zn Sn Sb Sb Zn Sn Sb Sb Zn Sn Sb Sb Zn Sn Sb Sb Zn Sn Sb Sb Zn Sn Sb Sb Zn Sn Sb Sb Zn Sn Sb Sb Zn Sn Sb Sb Zn Sn Sb Sb Zn Sn Sb", "substrate_atoms": 100, "positions_from_the_learned_potential_A": [[2.31, 10.37, 7.2], [2.38, 4.96, 7.35], [3.85, 12.05, 8.05], [3.94, 3.3, 8.19], [0.33, 7.64, 8.24], [2.53, 1.57, 9.18], [1.75, 9.35, 9.28], [1.75, 6.02, 9.4], [0.17, 11.0, 10.1], [0.22, 4.33, 10.28], [4.12, 7.92, 12.18], [4.18, 1.18, 12.46], [2.62, 6.2, 13.03], [2.61, 2.86, 13.25], [1.81, 10.65, 13.29], [4.01, 4.59, 14.25], [0.4, 8.92, 14.3], [0.52, 0.13, 14.52], [1.97, 7.25, 15.08], [2.02, 1.86, 15.36], [2.17, 10.26, 17.17], [2.23, 4.88, 17.46], [3.68, 11.99, 18.02], [3.8, 3.2, 18.24], [0.18, 7.53, 18.28], [2.39, 1.47, 19.24], [1.59, 9.26, 19.29], [1.58, 5.93, 19.51], [0.02, 10.94, 20.07], [0.07, 4.2, 20.36], [4.12, 7.92, 22.16], [4.18, 1.18, 22.45], [2.62, 6.2, 23.01], [2.61, 2.86, 23.23], [1.81, 10.65, 23.27], [4.01, 4.59, 24.23], [0.4, 8.92, 24.28], [0.52, 0.13, 24.5], [1.97, 7.25, 25.06], [2.02, 1.86, 25.35], [2.37, 10.34, 27.28], [2.35, 4.9, 27.42], [3.89, 11.97, 28.08], [3.9, 3.28, 28.14], [0.41, 7.64, 28.52], [2.48, 1.53, 29.01], [1.89, 9.27, 29.55], [1.81, 5.94, 29.57], [0.09, 10.88, 30.3], [0.18, 4.35, 30.53], [6.62, 10.37, 7.2], [6.69, 4.96, 7.35], [8.16, 12.05, 8.05], [8.25, 3.3, 8.19], [4.64, 7.64, 8.24], [6.84, 1.57, 9.18], [6.05, 9.35, 9.28], [6.05, 6.02, 9.4], [4.48, 11.0, 10.1], [4.52, 4.33, 10.28], [8.43, 7.92, 12.18], [8.48, 1.18, 12.46], [6.92, 6.2, 13.03], [6.91, 2.86, 13.25], [6.11, 10.65, 13.29], [8.32, 4.59, 14.25], [4.71, 8.92, 14.3], [4.82, 0.13, 14.52], [6.28, 7.25, 15.08], [6.33, 1.86, 15.36], [6.48, 10.26, 17.17], [6.53, 4.88, 17.46], [7.99, 11.99, 18.02], [8.1, 3.2, 18.24], [4.49, 7.53, 18.28], [6.7, 1.47, 19.24], [5.9, 9.26, 19.29], [5.89, 5.93, 19.51], [4.33, 10.94, 20.07], [4.38, 4.2, 20.36], [8.43, 7.92, 22.16], [8.48, 1.18, 22.45], [6.92, 6.2, 23.01], [6.91, 2.86, 23.23], [6.11, 10.65, 23.27], [8.32, 4.59, 24.23], [4.71, 8.92, 24.28], [4.82, 0.13, 24.5], [6.28, 7.25, 25.06], [6.33, 1.86, 25.35], [6.68, 10.36, 27.24], [6.67, 4.92, 27.43], [8.19, 12.0, 28.07], [8.25, 3.33, 28.32], [4.63, 7.65, 28.46], [6.79, 1.53, 29.01], [6.09, 9.31, 29.45], [6.1, 5.99, 29.5], [4.43, 10.94, 30.29], [4.53, 4.37, 30.48], [4.67, 4.86, 53.21], [2.44, 9.61, 52.42], [6.63, 9.54, 52.46], [4.45, 10.95, 53.28], [2.25, 7.64, 50.76], [0.26, 5.94, 50.86], [4.56, 6.09, 50.67], [6.88, 7.61, 50.49], [4.64, 10.7, 48.54], [6.68, 9.12, 48.38], [6.74, 3.04, 48.38], [4.46, 4.63, 48.26], [6.59, 7.66, 46.22], [4.56, 6.09, 46.09], [0.25, 6.07, 46.1], [2.51, 7.66, 45.97], [4.69, 4.62, 43.94], [2.38, 9.12, 43.82], [6.68, 9.1, 43.81], [4.41, 10.69, 43.69], [2.28, 7.66, 41.65], [0.25, 6.09, 41.53], [4.55, 6.07, 41.53], [6.82, 7.66, 41.41], [4.64, 10.69, 39.37], [6.68, 9.12, 39.25], [6.74, 3.04, 39.24], [4.46, 4.63, 39.12], [6.62, 7.69, 37.08], [4.57, 6.14, 37.01], [0.27, 6.08, 36.97], [2.52, 7.7, 36.81], [4.69, 4.63, 34.91], [6.68, 2.96, 34.67], [6.7, 9.11, 34.65], [4.41, 10.68, 34.48], [2.11, 7.78, 32.28], [0.11, 6.19, 32.66], [4.37, 6.2, 32.61], [6.67, 7.73, 32.17], [0.3, 10.92, 53.21], [6.81, 3.55, 52.42], [2.38, 3.48, 52.46], [0.2, 4.89, 53.28], [6.61, 1.58, 50.76], [4.51, 12.0, 50.86], [0.31, 0.03, 50.67], [2.63, 1.55, 50.49], [0.39, 4.64, 48.54], [2.43, 3.06, 48.38], [2.37, 9.1, 48.38], [0.1, 10.69, 48.26], [2.34, 1.6, 46.22], [0.31, 0.03, 46.09], [4.61, 0.01, 46.1], [6.88, 1.59, 45.97], [0.33, 10.69, 43.94], [6.74, 3.06, 43.82], [2.43, 3.04, 43.81], [0.15, 4.63, 43.69], [6.64, 1.6, 41.65], [4.61, 0.03, 41.53], [0.3, 0.01, 41.53], [2.57, 1.59, 41.41], [0.39, 4.62, 39.37], [2.43, 3.06, 39.25], [2.37, 9.1, 39.24], [0.1, 10.69, 39.12], [2.33, 1.57, 37.13], [0.3, 0.01, 36.95], [4.48, 12.08, 36.93], [6.85, 1.56, 36.86], [0.36, 10.72, 34.76], [2.35, 9.07, 34.55], [2.46, 2.98, 34.71], [0.13, 4.53, 34.65], [6.77, 1.99, 32.26], [4.84, 0.32, 32.55], [0.39, 0.4, 32.57], [2.74, 1.85, 32.14]], "relaxed_positions_A": [[2.31, 10.37, 7.2], [2.38, 4.96, 7.35], [3.85, 12.05, 8.05], [3.94, 3.3, 8.19], [0.33, 7.64, 8.24], [2.53, 1.57, 9.18], [1.75, 9.35, 9.28], [1.75, 6.02, 9.4], [0.17, 11.0, 10.1], [0.22, 4.33, 10.28], [4.12, 7.92, 12.18], [4.18, 1.18, 12.46], [2.62, 6.2, 13.03], [2.61, 2.86, 13.25], [1.81, 10.65, 13.29], [4.01, 4.59, 14.25], [0.4, 8.92, 14.3], [0.52, 0.13, 14.52], [1.97, 7.25, 15.08], [2.02, 1.86, 15.36], [2.17, 10.26, 17.17], [2.23, 4.88, 17.46], [3.68, 11.99, 18.02], [3.8, 3.2, 18.24], [0.18, 7.53, 18.28], [2.39, 1.47, 19.24], [1.59, 9.26, 19.29], [1.58, 5.93, 19.51], [0.02, 10.94, 20.07], [0.07, 4.2, 20.36], [4.12, 7.92, 22.16], [4.18, 1.18, 22.45], [2.62, 6.2, 23.01], [2.61, 2.86, 23.23], [1.81, 10.65, 23.27], [4.01, 4.59, 24.23], [0.4, 8.92, 24.28], [0.52, 0.13, 24.5], [1.97, 7.25, 25.06], [2.02, 1.86, 25.35], [2.34, 10.33, 27.23], [2.37, 4.89, 27.45], [3.88, 11.95, 28.05], [3.88, 3.25, 28.18], [0.41, 7.6, 28.52], [2.48, 1.49, 29.04], [1.91, 9.25, 29.52], [1.77, 5.88, 29.6], [0.07, 10.79, 30.34], [0.15, 4.28, 30.52], [6.62, 10.37, 7.2], [6.69, 4.96, 7.35], [8.16, 12.05, 8.05], [8.25, 3.3, 8.19], [4.64, 7.64, 8.24], [6.84, 1.57, 9.18], [6.05, 9.35, 9.28], [6.05, 6.02, 9.4], [4.48, 11.0, 10.1], [4.52, 4.33, 10.28], [8.43, 7.92, 12.18], [8.48, 1.18, 12.46], [6.92, 6.2, 13.03], [6.91, 2.86, 13.25], [6.11, 10.65, 13.29], [8.32, 4.59, 14.25], [4.71, 8.92, 14.3], [4.82, 0.13, 14.52], [6.28, 7.25, 15.08], [6.33, 1.86, 15.36], [6.48, 10.26, 17.17], [6.53, 4.88, 17.46], [7.99, 11.99, 18.02], [8.1, 3.2, 18.24], [4.49, 7.53, 18.28], [6.7, 1.47, 19.24], [5.9, 9.26, 19.29], [5.89, 5.93, 19.51], [4.33, 10.94, 20.07], [4.38, 4.2, 20.36], [8.43, 7.92, 22.16], [8.48, 1.18, 22.45], [6.92, 6.2, 23.01], [6.91, 2.86, 23.23], [6.11, 10.65, 23.27], [8.32, 4.59, 24.23], [4.71, 8.92, 24.28], [4.82, 0.13, 24.5], [6.28, 7.25, 25.06], [6.33, 1.86, 25.35], [6.68, 10.34, 27.24], [6.65, 4.88, 27.43], [8.22, 11.95, 28.08], [8.25, 3.29, 28.29], [4.6, 7.62, 28.42], [6.82, 1.48, 29.0], [6.06, 9.3, 29.44], [6.08, 5.96, 29.48], [4.4, 10.92, 30.27], [4.53, 4.34, 30.52], [4.66, 4.85, 53.23], [2.44, 9.6, 52.44], [6.62, 9.53, 52.48], [4.45, 10.94, 53.3], [2.24, 7.63, 50.78], [0.25, 5.93, 50.87], [4.56, 6.08, 50.69], [6.87, 7.6, 50.51], [4.63, 10.69, 48.56], [6.67, 9.11, 48.4], [6.73, 3.03, 48.4], [4.45, 4.62, 48.28], [6.58, 7.65, 46.24], [4.55, 6.08, 46.11], [0.24, 6.06, 46.12], [2.51, 7.64, 45.99], [4.69, 4.61, 43.95], [2.37, 9.11, 43.84], [6.67, 9.09, 43.83], [4.4, 10.68, 43.71], [2.27, 7.65, 41.67], [0.24, 6.08, 41.54], [4.55, 6.06, 41.55], [6.81, 7.64, 41.42], [4.63, 10.67, 39.39], [6.67, 9.11, 39.27], [6.73, 3.03, 39.26], [4.45, 4.62, 39.14], [6.61, 7.69, 37.09], [4.57, 6.12, 37.01], [0.26, 6.09, 36.99], [2.53, 7.68, 36.83], [4.71, 4.62, 34.89], [6.68, 2.92, 34.67], [6.68, 9.14, 34.67], [4.37, 10.68, 34.5], [2.1, 7.8, 32.22], [0.07, 6.24, 32.68], [4.34, 6.22, 32.62], [6.64, 7.78, 32.17], [0.3, 10.91, 53.23], [6.8, 3.54, 52.44], [2.37, 3.47, 52.48], [0.19, 4.88, 53.3], [6.6, 1.56, 50.78], [4.5, 11.99, 50.87], [0.3, 0.02, 50.69], [2.62, 1.54, 50.51], [0.38, 4.63, 48.56], [2.42, 3.05, 48.4], [2.37, 9.09, 48.4], [0.09, 10.68, 48.28], [2.33, 1.58, 46.24], [0.3, 0.02, 46.11], [4.6, -0.0, 46.12], [6.87, 1.58, 45.99], [0.33, 10.67, 43.95], [6.73, 3.05, 43.84], [2.42, 3.03, 43.83], [0.15, 4.62, 43.71], [6.63, 1.58, 41.67], [4.6, 0.02, 41.54], [0.3, -0.0, 41.55], [2.56, 1.58, 41.42], [0.38, 4.61, 39.39], [2.42, 3.05, 39.27], [2.37, 9.09, 39.26], [0.09, 10.68, 39.14], [2.3, 1.58, 37.13], [0.29, -0.02, 36.95], [4.45, 12.09, 36.96], [6.84, 1.55, 36.87], [0.38, 10.71, 34.73], [2.35, 9.04, 34.58], [2.43, 3.03, 34.72], [0.08, 4.56, 34.66], [6.76, 1.97, 32.26], [4.82, 0.33, 32.61], [0.39, 0.4, 32.55], [2.74, 1.86, 32.19]], "largest_force_eV_per_A": 0.017}, "notes_on_the_results": {"warnings": ["r²SCAN all but closes ZnSnSb₂'s gap, so its edges are less sure."]}, "run_times": ["structure search with the learned potential PET-MAD and D3 (180 atoms): 471 s on 16 vCPUs (AMD EPYC).", "r²SCAN+rVV10 potentials and edges of a bulk crystal in our DFT code, 2 runs (8 to 20 atoms): 7 to 10 s each on 16 vCPUs (AMD EPYC).", "HSE06 band edges of a bulk crystal in our DFT code, 2 runs (8 to 20 atoms): 34 to 35 s each on 16 vCPUs (AMD EPYC, Intel Xeon).", "r²SCAN+rVV10 relaxation of a slab in our DFT code, 3 runs (80 to 180 atoms): 63 to 645 s each on 16 vCPUs (AMD EPYC, Intel Xeon).", "r²SCAN+rVV10 single point of a slab in our DFT code, 3 runs (80 to 180 atoms): 54 to 430 s each on 16 vCPUs (AMD EPYC)."]}